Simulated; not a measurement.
{"series": "Adsorption of the fluoromethanes on fluorinated wurtzite ZnO(10-10), with 11.9 F per nm²", "what_changes": "the number of F", "about": "These values are gathered from the members' own records, and the series may have further members that aren't given here. A pair of members is compared in the methods that have both. The methods disagree on it if two put it in opposite orders, each by more than any stated margin, and it's otherwise too close to tell if one is within that margin. Signs are counted likewise. A percentage is null where the mean size is within the margin. Agreement between methods doesn't show that they're right.", "quantities": [{"quantity": "adsorption energy, in eV", "methods_and_checks": ["Plane-wave PAW DFT, with one adsorbate in a periodic slab's cell. A learned potential proposed the poses, r²SCAN+rVV10 relaxed the best, and the other functionals took its lowest structure, which they relaxed again on metals and left as it was elsewhere, so another form may be lower in them. Each value is for the lowest structure found in which the adsorbate stays whole, counted from the clean slab and the free adsorbate, and is negative for binding. A member that reacted in every start, or in effect in its lowest structure, is missing. Reactions weren't searched for and no barrier was calculated, so a member with no remark on a lower product may be only metastable too. Members can also differ in their cell, as each one's coverage shows, and unlike surfaces in their slab's thickness and in how fully they're ended."], "members": [{"member": "CH4", "note": "0.7 per nm²; no bond to the surface; counted from a metastable form of the clean slab; its class is unchecked against measurements", "r²SCAN+rVV10": -0.22, "rev-vdW-DF2": -0.14, "RPBE-D3": -0.19, "HSE06-D3": -0.19, "ωB97M-V": -0.2}, {"member": "CHF3", "note": "0.7 per nm²; no bond to the surface; counted from a metastable form of the clean slab; its class is unchecked against measurements", "r²SCAN+rVV10": -0.43, "rev-vdW-DF2": -0.24, "RPBE-D3": -0.16, "HSE06-D3": -0.26, "ωB97M-V": -0.38}, {"member": "CF4", "note": "0.7 per nm²; no bond to the surface; counted from a metastable form of the clean slab; its class is unchecked against measurements", "r²SCAN+rVV10": -0.33, "rev-vdW-DF2": -0.19, "RPBE-D3": -0.13, "HSE06-D3": -0.19, "ωB97M-V": -0.28}], "agreement": {"margin": 0.05, "all methods": {"on_each_member's_sign": {"agree": 3, "disagree": 0}, "on_each_pair's_order": {"agree": 0, "disagree": 1, "too_close_to_tell": 2}}, "rev-vdW-DF2 against r²SCAN+rVV10": {"on_each_member's_sign": {"agree": 3, "disagree": 0}, "on_each_pair's_order": {"agree": 1, "disagree": 0, "too_close_to_tell": 2}, "mean_difference": 0.137, "mean_absolute_difference_as_percent_of_the_mean_size": 41.8, "mean_absolute_difference_in_changes_between_members_as_percent_of_their_mean_size": 52.4}, "RPBE-D3 against r²SCAN+rVV10": {"on_each_member's_sign": {"agree": 3, "disagree": 0}, "on_each_pair's_order": {"agree": 0, "disagree": 1, "too_close_to_tell": 2}, "mean_difference": 0.167, "mean_absolute_difference_as_percent_of_the_mean_size": 51.0, "mean_absolute_difference_in_changes_between_members_as_percent_of_their_mean_size": 114.3}, "HSE06-D3 against r²SCAN+rVV10": {"on_each_member's_sign": {"agree": 3, "disagree": 0}, "on_each_pair's_order": {"agree": 2, "disagree": 0, "too_close_to_tell": 1}, "mean_difference": 0.113, "mean_absolute_difference_as_percent_of_the_mean_size": 34.7, "mean_absolute_difference_in_changes_between_members_as_percent_of_their_mean_size": 66.7}, "ωB97M-V against r²SCAN+rVV10": {"on_each_member's_sign": {"agree": 3, "disagree": 0}, "on_each_pair's_order": {"agree": 3, "disagree": 0}, "mean_difference": 0.04, "mean_absolute_difference_as_percent_of_the_mean_size": 12.2, "mean_absolute_difference_in_changes_between_members_as_percent_of_their_mean_size": 14.3}}}]}